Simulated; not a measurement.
{"reaction": "Hf(N(CH3)2)3Cp + AlCl3 → Hf(N(CH3)2)3Cl + AlCpCl2", "what": "Exchange of ligands in the gas: Cp on Hf changes places with Cl on the Al of AlCl3.", "abbreviations": {"Cp": "cyclopentadienyl, C5H5"}, "about": "One reaction of two uncharged molecules in the gas. The first is a precursor for atomic layer or chemical vapour deposition, a fragment of one or the product of its earlier exchanges, and the other a co-reactant, etchant, by-product or radical that it may meet. Such reactions run where doses overlap, and are only analogues of those on a surface. The reaction was listed by rule, so the same pair may react faster in another way, and its molecules may never have been made. Each is taken as a monomer, though some, such as BH3 and many of Al's, dimerise. Formulas show which atoms are joined, and no multiple bonds.", "method": {"program": "PySCF 2.15.1, in Gaussian basis sets with density fitting. Elements beyond Kr have scalar-relativistic core potentials, and lighter ones no relativity.", "search": "The learned potential OrbMol-v2 searched each molecule's shapes, conformers and spins. It sought the path from random guesses with the bonds half made, and by drawing the free molecules together, and followed each saddle down on both sides. Isomers of one complex are taken to interconvert freely.", "structures": "The lowest few forms of each molecule and the lowest path's saddles were relaxed in ωB97X-D3(BJ), in def2-TZVP with def2-SVP on C and H. So were that path's intermediates, and the reactants' complex and the deepest one where the potential binds them by over 34 kJ/mol, in one whole spin. That functional also gave the harmonic vibrations (by finite differences), the dipoles, the Mayer bond orders and the Hirshfeld charges, whose free atoms are spherical, spin-restricted Hartree–Fock ones.", "energies": "Single points on those structures in def2-TZVPD, with no counterpoise correction. ωB97M-V is the main method, and each molecule has the spin that is lowest in it. Open shells are unrestricted, and so is a singlet saddle, pair's complex or molecule with a partly filled d shell, where ωB97X-D3(BJ) finds that lower. Those states were tested for stability only in that functional, from which the others start. The d⁰ molecules of Cr, Ru and Os were tested too, unless a doubt says otherwise, but are taken as open shells only where all four functionals prefer that by 8 kJ/mol or more, since exact exchange favours it. Other singlet molecules are restricted and untested. r²SCAN has no exact exchange, and usually puts barriers too low. Spin–orbit coupling is left out, but for the levels of free O, OH and halogen atoms, which are from separate first-order PBE0 runs in our DFT code.", "thermal_terms": "Ideal gases at 1 bar, of rigid rotors with unscaled harmonic vibrations, each in one conformer. The entropy of modes under about 100 cm⁻¹ is damped by Grimme's formula. All the methods share these terms.", "rates": "Transition-state theory from the free reactants over each saddle, with Eckart's tunnelling. That is in series with their meeting, as hard spheres 5 Å across, and with the products' parting, by detailed balance with such a meeting (or for a single product, with its falling apart at kT/h). They're forward rates, in the limit of high pressure, with any complex in a steady state. An error of 10 kJ/mol changes one eightfold at 300 °C. The shared entropies' error can be tenfold too, and isn't in the spread."}, "known_errors": ["Against measurements on small molecules, ωB97M-V missed three of our five marks. Its reaction enthalpies are off by 7 kJ/mol on average (8%) in 27 cases with no transition metal, which passed, and by 20 (24%) in 14 with one, which missed. Its 16 rates of abstraction are off threefold on average, which passed. Its 12 other rates are off twentyfold, and their changes between like cases by 106%, which missed. The worst are its only two of transition metals: Ti(NMe2)4 with NH3 is ten million times too slow, for no known reason, and Fe(CO)4 with H2, which changes spin, 20,000 times too fast. Its 20 activation energies are off by 7 kJ/mol (42%), which missed. In that order CCSD(T), which lacks that Ti case, is off by 6%, 16%, elevenfold, eightfold and 21%. Four more cases have no calculated rate. Nearly all the rates are of silanes and germanes, and none is of Mo, W, Ru, Rh or Ir, nor of an exchange between centres, a silylation, an addition to an oxo or a transfer of O.", "In 47 random cases with a rate, most of them small, a separate search from other random starts gave one over ten times higher in 1 (2%), by 300,000 times, and over ten times lower in 2.", "DFT refines only the potential's lowest saddle for a stage, unless that fails. "], "molecules": {"Hf(N(CH3)2)3Cp": {"spin": "singlet", "reacting_bonds": ["Hf–C 2.51 Å, order 0.35; summed over that group's 5 donor atoms, 1.60"], "charges_e": ["Hf +0.63"], "dipole_D": 0.23, "symmetry_number": 1}, "AlCl3": {"spin": "singlet", "reacting_bonds": ["Al–Cl 2.07 Å, order 1.27"], "charges_e": ["Al +0.54"], "dipole_D": 0.0, "symmetry_number": 6}, "Hf(N(CH3)2)3Cl": {"spin": "singlet", "reacting_bonds": ["Hf–Cl 2.41 Å, order 1.01"], "charges_e": ["Hf +0.65"], "dipole_D": 3.08, "symmetry_number": 3}, "AlCpCl2": {"spin": "singlet", "reacting_bonds": ["Al–C 2.19 Å, order 0.47; summed over that group's 5 donor atoms, 2.18"], "charges_e": ["Al +0.46"], "dipole_D": 4.17, "symmetry_number": 1}}, "reaction_enthalpy_at_298_K_kJ_mol": {"ωB97M-V": 19.5, "PW6B95-D3(BJ)": 11.6, "PBE0-D3(BJ)": 6.4, "r²SCAN-D4": 9.0, "range": "13.1 kJ/mol, 113% of their mean size", "signs": "agree"}, "of_which_zero_point_kJ_mol": -0.4, "ωB97M-V_reaction_free_energy_at_1_bar_kJ_mol": {"100 °C": 9.5, "200 °C": 7.3, "300 °C": 5.2, "400 °C": 3.2}, "paths": [{"whole_spin": "singlet", "tries": 148, "path": "The lowest found. A lower one may exist.", "stages": [{"saddle_between": "the reactants' complex and the products' complex, by descents on the potential, whose saddle is like this one", "imaginary_mode_cm-1": "56i", "enthalpy_over_the_free_reactants_at_298_K_kJ_mol": {"ωB97M-V": -68.9, "PW6B95-D3(BJ)": -79.7, "PBE0-D3(BJ)": -65.7, "r²SCAN-D4": -57.6, "range": "22.1 kJ/mol, 33% of their mean size", "signs": "agree"}, "of_which_zero_point_kJ_mol": 12.9, "entropy_at_298_K_J_mol_K": -235.5, "parting": ["Hf–C 2.51 Å, order 0.33; summed over that group's 5 donor atoms, 1.52", "Al–Cl 2.91 Å, order 0.17"], "forming": ["Hf–Cl 2.50 Å, order 0.82", "Al–C 2.33 Å, order 0.37; summed over that group's 5 donor atoms, 0.44"], "other_bonds_between_the_two": ["N–Al 1.87 Å, order 0.83", "H–Al 2.17 Å, order 0.13"], "charge_on_the_first_reactants_atoms_e": 0.27, "structure_Å": "Hf 0.00 0.00 0.00; C 0.76 -2.53 1.47; H 0.80 -2.53 2.58; H -0.29 -2.68 1.17; H 1.34 -3.42 1.14; N 1.31 -1.30 0.92; C 2.68 -1.16 1.36; H 3.16 -0.27 0.91; H 3.28 -2.05 1.08; H 2.75 -1.06 2.46; C 0.94 1.09 -3.00; H 1.81 1.57 -2.54; H 1.20 0.05 -3.24; H 0.70 1.61 -3.95; N -0.23 1.13 -2.10; C -1.40 0.64 -2.86; H -1.19 -0.36 -3.25; H -2.29 0.58 -2.22; H -1.63 1.31 -3.70; C -2.33 -2.01 -1.09; H -2.47 -3.03 -0.67; H -2.63 -2.07 -2.16; H -3.04 -1.34 -0.59; N -0.97 -1.56 -0.94; C -0.07 -2.39 -1.72; H -0.34 -2.41 -2.79; H -0.07 -3.44 -1.36; H 0.97 -2.04 -1.64; C -2.30 1.09 0.60; H -3.10 1.15 -0.13; C -1.31 2.11 0.82; H -1.49 3.18 0.64; C -0.49 1.66 1.91; H 0.35 2.21 2.33; C -0.92 0.39 2.30; H -0.47 -0.23 3.08; C -2.04 0.03 1.48; H -2.58 -0.91 1.54; Al -0.53 2.78 -1.27; Cl -2.49 3.45 -1.83; Cl 0.68 4.49 -1.28; Cl 1.87 1.65 -0.07"}], "lowest_complexes_found": [{"what": "the reactants' complex", "enthalpy_over_the_free_reactants_at_298_K_kJ_mol": {"ωB97M-V": -196.2, "PW6B95-D3(BJ)": -199.6, "PBE0-D3(BJ)": -189.5, "r²SCAN-D4": -183.0, "range": "16.6 kJ/mol, 9% of their mean size", "signs": "agree"}, "entropy_at_298_K_J_mol_K": -221.4, "parting": ["Hf–C 2.49 Å, order 0.40; summed over that group's 5 donor atoms, 1.86", "Al–Cl 2.18 Å, order 0.86"], "forming": ["Hf–Cl 2.83 Å, order 0.37", "Al–C 3.67 Å, order 0.00"], "other_bonds_between_the_two": ["N–Al 1.89 Å, order 0.75"], "charge_on_the_first_reactants_atoms_e": 0.19}]}], "rates": {"°C": [100, 200, 300, 400], "log10_rate_constant_cm3_per_molecule_and_s": {"ωB97M-V": [-11.0, -11.0, -11.9, -12.7], "PW6B95-D3(BJ)": [-10.1, -10.1, -10.9, -11.8], "PBE0-D3(BJ)": [-9.9, -11.2, -12.2, -12.9], "r²SCAN-D4": [-10.7, -12.0, -12.9, -13.5], "range": [1.1, 1.9, 2.0, 1.7]}, "ωB97M-V_log10_chance_per_collision": [-1.4, -1.4, -2.4, -3.1], "ωB97M-V_limited_at_300_°C_by": "a saddle", "ωB97M-V_tunnelling_factor_at_the_highest_saddle": [1.0, 1.0, 1.0, 1.0]}, "doubts": ["Some of these results are doubtful; see the notes after them."], "notes_on_the_results": {"doubts": ["Its highest saddle lies below the free reactants in electronic energy, where transition-state theory overstates the rate. No barrier was sought on the way into the complex before it.", "At 100 °C and 1 bar a complex's free energy in ωB97M-V is 114 kJ/mol under both the free reactants' and the products'. So once collisions have cooled it the pair can be held there, and the products may come far more slowly than this rate, which counts only free reactants."]}, "run_times": ["search over shapes, conformers and spins, with the learned potential OrbMol-v2, 2 runs (29 to 38 atoms): 64 to 230 s each on 16 vCPUs (AMD EPYC, Intel Xeon).", "ωB97X-D3(BJ) relaxations and vibrations, and single points in four functionals, in PySCF, 2 runs (29 to 38 atoms): 2,570 to 7,710 s each on 16 vCPUs (AMD EPYC).", "search over shapes, conformers and spins, with the learned potential OrbMol-v2, 2 runs (4 to 13 atoms): 13 to 40 s each on 4 vCPUs (AMD EPYC).", "ωB97X-D3(BJ) relaxations and vibrations, and single points in four functionals, in PySCF (4 atoms): 68 s on 4 vCPUs (AMD EPYC).", "ωB97X-D3(BJ) relaxations and vibrations, and single points in four functionals, in PySCF (13 atoms): 547 s on 8 vCPUs (AMD EPYC).", "search for a reaction's path, with the learned potential OrbMol-v2 (42 atoms): 5,296 s on 16 vCPUs (AMD EPYC).", "ωB97X-D3(BJ) saddle search and vibrations, and single points in four functionals, in PySCF (42 atoms): 10,610 s on 32 vCPUs (AMD EPYC).", "ωB97X-D3(BJ) relaxation of a complex, its vibrations, and single points in four functionals, in PySCF (42 atoms): 12,528 s on 32 vCPUs (AMD EPYC)."]}